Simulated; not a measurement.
{"formula": "Ti(SO4)2·2H2O", "space_group": "P2_1/c", "property": "band gap", "method": {"name": "HSE06, without phonons or spin–orbit coupling, but for the values that name the coupling", "program": "dft"}, "structure": {"cell": {"a": 6.994, "b": 5.439, "c": 9.681, "beta": 107.56}, "sites": [["Ti", "2a", 0, 0, 0], ["H", "4e", 0.2597, 0.1592, 0.4694], ["H", "4e", 0.3739, 0.1541, 0.0966], ["S", "4e", 0.2491, 0.7623, 0.7967], ["O", "4e", 0.0708, 0.6563, 0.3428], ["O", "4e", 0.1607, 0.7357, 0.6328], ["O", "4e", 0.2391, 0.2153, 0.0386], ["O", "4e", 0.3193, 0.5258, 0.8593], ["O", "4e", 0.4001, 0.5475, 0.326]], "relaxed_in": "r²SCAN+rVV10", "starting_structure": "a guess, made by putting other elements into another crystal's structure, and relaxing or resizing it with learned potentials"}, "values": {"band_gap_eV": 4.12, "gap_type": "direct", "valence_top_at": "Γ", "conduction_bottom_at": "Γ", "least_direct_gap_eV": 4.12, "band_gap_with_spin_orbit_eV": 4.12}, "ground_state": {"method": "r²SCAN+rVV10", "program": "dft", "energy_above_hull_meV_per_atom": 3, "band_gap_eV": 2.85, "magnetic_order": "none"}, "notes_on_the_results": {"notes": ["Spin–orbit coupling doesn't change the gap in r²SCAN on this structure, and so is taken not to change HSE06's."], "on_the_method": {"known_error": "In our tests on 35 oxides of early transition metals to which it gave over 4 eV, HSE06's gap was always wider than the measured one, mostly an edge of absorption, by 1.0 eV on average."}}, "run_times": {"this_property": ["HSE06 single point with band energies (34 atoms, 36 k-points, bands at 4 k-points): 20 s on 16 vCPUs (AMD EPYC).", "r²SCAN single point (34 atoms, 36 k-points): 22 s on 4 vCPUs (Intel Xeon).", "r²SCAN single point (34 atoms, 120 k-points): 7 s on 16 vCPUs (AMD EPYC).", "r²SCAN single point with band energies, 2 runs (34 atoms, 36 k-points): 6 s (bands at 11 k-points) and 10 s (bands at 84 k-points) on 16 vCPUs (AMD EPYC).", "r²SCAN+SOC single point with band energies (34 atoms, 36 k-points, with a search for the band edges over many further k-points): 13 s on 16 vCPUs (AMD EPYC).", "Together these used 16 vCPU-minutes.", "Of these, the runs added for a study of the band edges with spin–orbit coupling (methods run: r²SCAN, r²SCAN+SOC) used 11 vCPU-minutes.", "A calculation may also rest on runs that weren't added for it."]}}